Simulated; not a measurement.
{"property": "binding of a point defect to a dislocation", "host": "Al", "host_structure": "fcc", "dislocation": "1/2⟨110⟩ edge dislocation", "burgers_vector": "1/2⟨110⟩, 2.84 Å long", "line": "⟨112⟩", "glide_plane": "{111}", "defect": "Hf in place of Al", "series": ["Substitutes for Al, and its vacancy, at the 1/2⟨110⟩ edge dislocation in Al, by defect", "Hf in place of Al at the dislocations of Al, by dislocation", "Substitutional Hf at the 1/2⟨110⟩ edge dislocation in fcc elements, by host"], "definition": "The defect's energy in the perfect crystal less that at its best place found at the core, each over the same cell without it, so that a positive value means attraction. The defect is defined by the atoms added and removed, and may take any shape.", "cell": "A periodic cell of 744 atoms, 9.8 Å long along the line, has two straight dislocations of opposite sign. Each lies 25 Å from the nearest other, and the cell was strained to cancel its mean normal stresses across the line, which leaves shear stresses of up to 0.4 GPa. Like dislocations repeat every 44 Å on a glide plane, which makes a split or spread core narrower than a lone one. One dislocation takes the defect.", "method": "Plane-wave PAW DFT in our DFT code, at 0 K, with no vibrations or spin–orbit coupling. Every run has a cutoff of 330 eV (the middle of its fade, and below the program's default for many elements) and Gaussian smearing of 0.25 eV. PBEsol relaxed the structures, at its own lattice. The values in r²SCAN and RPBE are single points on those, scaled to each one's own volume. Each supercell's energy follows our DFT code's search for lower electronic states, magnetic ones included. The reference is a perfect supercell of 288 atoms with the same length along the line. Forces are under 0.02 eV/Å, with the atoms over 11 Å across the line from the defect held, on a 1×1×2 k-mesh that is shifted by a quarter step. Half-shifted meshes of 2×2×7 and 3×3×7 in the two cells, run from the same moments with no new search, change PBEsol's binding by -0.04 eV, which is added to each method's value. They also decide between places within 0.08 eV.", "search": "At the core the learned potential PET-MAD made 45 relaxations, from unlike sites and from random leaps. DFT relaxed 6 structures: the lowest of those and some sites picked for their strain or bonding. The perfect crystal was searched likewise, with 1 in DFT.", "known_errors": "This kind of calculation narrowly missed its check against measurements. r²SCAN gave 9 of 13 bindings within a factor of 1.5 (median error 18%), while H in Al, N in Fe, O in Ta and Ag in Al were 36 to 70% too weak. Differences between like cases had 13 of 16 signs right, but a median error of 53%, where 50% was allowed. That covers only the hosts Al, Fe, Ni, Cu, Ag, Ta and W. In a test with embedded-atom potentials, this cell bound a vacancy 16% more strongly in Al and 26% more strongly in Cu than a cell over twice as wide. In 5 DFT repeats, a line at least half as long again changed the binding by 0.015 eV (3%) on average. In 11 random cases, a search twice as wide and from another seed changed none by over 0.03 eV (3%). On nine bindings in Al, Cu, Mo and W, eight of them in smaller cells, r²SCAN in VASP differed by 0.012 eV (2%) on average, and by at most 0.035 eV (9%). On 27 in Al, Nb and Ta it differed by 0.029 eV (4%) on average, and most for Fe, whose moments differed too: by 0.12 eV (14%) in Ta, and by 0.23 eV in Nb, where our DFT code found no binding. In 58 tests of r²SCAN, PBEsol and RPBE on small cells, these settings gave forces within 0.5% of those at 600 eV with the default cores.", "binding_energy_eV": {"PBEsol": 0.15, "r²SCAN": 0.3, "RPBE": 0.15}, "agreement": "All find attraction. They span 0.15 eV, or 75% of their mean size.", "by_place": {"about": "PBEsol's binding at each unlike place that it relaxed, on the relaxations' mesh, plus the finer meshes' change of the best place's binding. So the other rows can be 0.1 eV off.", "columns": ["x from the core's middle (Å)", "y", "the clean site's volume (% over the crystal's)", "nearest atoms", "binding (eV)"], "rows": [[0.6, 3.5, 5.2, "12 Al at 2.84–3.03 Å", 0.15], [2.3, 1.3, 7.9, "13 Al at 2.79–3.28 Å", 0.14], [-2.5, 1.3, 8.0, "13 Al at 2.79–3.26 Å", 0.13], [3.4, -12.7, 0.0, "12 Al at 2.85–2.87 Å", -0.02, "between the dislocations"], [4.6, -0.8, -1.9, "13 Al at 2.75–3.40 Å", -0.13], [3.3, -3.3, -2.4, "12 Al at 2.77–2.89 Å", -0.16]]}, "structures_in_PBEsol": {"about": "Of the main states. Atoms are given in Å from the guest, with z along the line, and at the core y normal to {111}. The crystal's nearest neighbours are 2.84 Å apart. A Löwdin charge depends on its basis, and suits only a comparison of the two places.", "clean_core": {"atoms_unlike_the_crystal's_by_common_neighbour_analysis_in_4.92_ang_of_line": {"hcp": 7, "other": 8}}, "at_the_core": {"ang_from_the_core's_middle": 3.6, "side": "away from the extra half-plane (stretched)", "clean_site's_Voronoi_volume_percent_over_the_crystal's": 5.2, "nearest_atoms": "12 Al at 2.84–3.03 Å", "ang_off_its_site": 0.1, "host_atoms_that_moved_over_0.3_bonds": 0, "Lowdin_charge_e": 0.07, "moment_added_to_the_cell_muB": 0.0, "atoms": ["Hf 0.00 0.00 0.00", "Al -1.68 -2.21 -0.60", "Al 1.69 -2.21 -0.64", "Al 0.01 -2.20 1.85", "Al -0.01 2.35 -1.67", "Al 1.47 2.37 0.79", "Al -1.48 2.36 0.80", "Al -1.60 0.12 -2.45", "Al 1.59 0.12 -2.46", "Al 1.54 0.08 2.49", "Al -1.53 0.07 2.51", "Al 3.02 0.14 0.01", "Al -3.03 0.12 0.03", "Al 0.00 -2.11 -2.95", "Al 0.00 2.35 3.28", "Al 3.02 2.44 -1.69", "Al -3.04 2.42 -1.68", "Al 3.21 -2.16 1.77"]}, "in_the_perfect_crystal": {"nearest_atoms": "12 Al at 2.86–2.87 Å", "ang_off_its_site": 0.0, "host_atoms_that_moved_over_0.3_bonds": 0, "Lowdin_charge_e": -0.02, "moment_added_to_the_cell_muB": 0.0, "atoms": ["Hf 0.00 0.00 0.00", "Al 0.00 -2.34 1.64", "Al 1.43 0.00 2.47", "Al -1.42 -2.33 -0.84", "Al 1.43 2.33 0.84", "Al -1.43 0.00 -2.48", "Al 0.00 2.34 -1.64", "Al 2.86 0.00 0.00", "Al -2.86 0.00 0.00", "Al 1.43 -2.34 -0.84", "Al -1.43 0.00 2.48", "Al -1.43 2.34 0.84", "Al 1.43 0.00 -2.48", "Al -2.86 2.33 -1.65", "Al 2.86 -2.34 1.64", "Al 2.86 2.34 -1.64", "Al -2.86 -2.34 1.64", "Al 0.00 2.33 3.32", "Al 0.00 -2.34 -3.32"]}}, "run_times": ["PBEsol relaxation of the host alone in the dipole's cell, with a search for lower electronic states, in our DFT code (744 atoms): 41 s on one H100.", "a search of a defect's sites and shapes, with the learned potential PET-MAD, 2 runs (288 to 744 atoms): 135 to 240 s each on 16 vCPUs (AMD EPYC).", "PBEsol relaxation of the defect in the dipole's cell, with a search for lower electronic states, in our DFT code, 6 runs (744 atoms): 49 to 51 s each on one H100.", "PBEsol single point of the host alone in the dipole's cell, on a finer mesh, in our DFT code (744 atoms): 31 s on one H100.", "PBEsol single point of the defect in the dipole's cell, on a finer mesh, in our DFT code, 3 runs (744 atoms): 37 to 52 s each on one H100.", "r²SCAN single point of the defect in the dipole's cell, with a search for lower electronic states, in our DFT code (744 atoms): 60 s on one H100.", "r²SCAN single point of the host alone in the dipole's cell, with a search for lower electronic states, in our DFT code (744 atoms): 47 s on one H100.", "RPBE single point of the defect in the dipole's cell, with a search for lower electronic states, in our DFT code (744 atoms): 40 s on one H100.", "RPBE single point of the host alone in the dipole's cell, with a search for lower electronic states, in our DFT code (744 atoms): 30 s on one H200.", "PBEsol relaxation of the host alone in the perfect supercell, with a search for lower electronic states, in our DFT code (288 atoms): 209 s on 8 vCPUs (AMD EPYC).", "PBEsol relaxation of the defect in the perfect supercell, with a search for lower electronic states, in our DFT code (288 atoms): 14 s on one H100.", "PBEsol single point of the host alone in the perfect supercell, on a finer mesh, in our DFT code (288 atoms): 161 s on 32 vCPUs (AMD EPYC).", "PBEsol single point of the defect in the perfect supercell, on a finer mesh, in our DFT code (288 atoms): 15 s on one H100.", "r²SCAN single point of the defect in the perfect supercell, with a search for lower electronic states, in our DFT code (288 atoms): 18 s on one H100.", "r²SCAN single point of the host alone in the perfect supercell, with a search for lower electronic states, in our DFT code (288 atoms): 309 s on 8 vCPUs (AMD EPYC).", "RPBE single point of the defect in the perfect supercell, with a search for lower electronic states, in our DFT code (288 atoms): 11 s on one H100.", "RPBE single point of the host alone in the perfect supercell, with a search for lower electronic states, in our DFT code (288 atoms): 231 s on 8 vCPUs (AMD EPYC)."]}